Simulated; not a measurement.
{"series": "Wet etching by H₂O₂ with HCl, as an oxidant, with 3 further water molecules: Si–H, with OH or GeH₃ on the centre", "what_changes": "the number of GeH₃ groups on the centre", "about": "These values are gathered from the members' own records, and the series may have further members that aren't given here. A pair of members is compared in the methods that have both. The methods disagree on it if two put it in opposite orders, each by more than any stated margin, and it's otherwise too close to tell if one is within that margin. Signs are counted likewise. A percentage is null where the mean size is within the margin. Agreement between methods doesn't show that they're right.", "quantities": [{"quantity": "the free-energy barrier at 25 °C, in kJ/mol, as the largest rise from the separate reactants, their complex or an intermediate", "methods_and_checks": ["Each cluster is a free molecule, whose name gives the bond that breaks after a dash, or as atoms 1 and 2 of its SMILES, and one step's rate isn't a film's etch rate. The functionals' values are def2-TZVPD single points by PySCF 2.15.1, in SMD water unless another continuum is named, on B3LYP-D4's structures, which a learned potential proposed, and with B3LYP-D4's vibrations. Any CCSD(T) is Psi4 1.11's DLPNO, with MP2's correction to the basis limit and ωB97M-V's solvation. The separate reactants are the cluster alone, and the etchant with its waters, each at 1 mol/L but for water, which is pure. Every method's barrier is along the path whose top is the lowest found by ωB97M-V, though it may start from a minimum beside that path, and every method's highest free energy is on that same path, which needn't be the lowest by the other methods. These calculations missed their check against measurements. ωB97M-V's barriers are 13 kJ/mol (17%) off on average for molecules in water, and order 49 of 53 clearly different pairs rightly, but its differences are about as far off as the measured ones are large. Against films' etch rates it's 27 kJ/mol (30%) off for Si, Ge and their compounds, and 44 (54%) too low for metals' oxides. It orders only 24 of 35 clear pairs of films rightly, and wrongly makes nitride faster than silica in dilute HF, and Ge slower than Si in H₂O₂.", "In our oxidations by peroxides, ωB97M-V is on average 14 kJ/mol (about 12% of the barrier) above CCSD(T) at 100 highest saddles whose O–O is over 1.7 Å, by up to 49, but on average level with it at 292 shorter ones. So a barrier with a long O–O is probably too high, and its choice between two mechanisms with unlike O–O lengths is unreliable.", "The products' complex is the lowest oxidised form that was found, which may lie further steps beyond the last saddle.", "The etchant's parts start together, and the cost of bringing them together from a dilute bath is left out."], "members": [{"member": "Si(OH)₃–H", "note": "Oxidation in several steps. Its zero leaves out the coming together of Cl⁻, H₃O⁺ and H₂O₂ from a dilute bath, whose free energy is +42 kJ/mol by ωB97M-V at 1 mol/L, from three waters round each.", "ωB97M-V": 111.8, "PBE0-D3(BJ)": 95.8, "r²SCAN-D4": 63.8, "LC-ωPBE-D3(BJ)": 126.4, "CCSD(T)": 107.3, "ωB97M-V in C-PCM": 105.4}, {"member": "Si(GeH₃)₃–H", "note": "Oxidation in one step. Its zero leaves out the coming together of Cl⁻, H₃O⁺ and H₂O₂ from a dilute bath, whose free energy is +42 kJ/mol by ωB97M-V at 1 mol/L, from three waters round each.", "ωB97M-V": 138.5, "PBE0-D3(BJ)": 115.4, "r²SCAN-D4": 83.6, "LC-ωPBE-D3(BJ)": 158.0, "ωB97M-V in C-PCM": 140.1}], "agreement": {"margin": 4.0, "all methods": {"on_each_member's_sign": {"agree": 2, "disagree": 0}, "on_each_pair's_order": {"agree": 1, "disagree": 0}}, "PBE0-D3(BJ) against ωB97M-V": {"on_each_member's_sign": {"agree": 2, "disagree": 0}, "on_each_pair's_order": {"agree": 1, "disagree": 0}, "mean_difference": -19.5, "mean_absolute_difference_as_percent_of_the_mean_size": 15.6, "mean_absolute_difference_in_changes_between_members_as_percent_of_their_mean_size": 26.6}, "r²SCAN-D4 against ωB97M-V": {"on_each_member's_sign": {"agree": 2, "disagree": 0}, "on_each_pair's_order": {"agree": 1, "disagree": 0}, "mean_difference": -51.5, "mean_absolute_difference_as_percent_of_the_mean_size": 41.1, "mean_absolute_difference_in_changes_between_members_as_percent_of_their_mean_size": 25.8}, "LC-ωPBE-D3(BJ) against ωB97M-V": {"on_each_member's_sign": {"agree": 2, "disagree": 0}, "on_each_pair's_order": {"agree": 1, "disagree": 0}, "mean_difference": 17.1, "mean_absolute_difference_as_percent_of_the_mean_size": 13.6, "mean_absolute_difference_in_changes_between_members_as_percent_of_their_mean_size": 18.4}, "ωB97M-V in C-PCM against ωB97M-V": {"on_each_member's_sign": {"agree": 2, "disagree": 0}, "on_each_pair's_order": {"agree": 1, "disagree": 0}, "mean_difference": -2.4, "mean_absolute_difference_as_percent_of_the_mean_size": 3.2, "mean_absolute_difference_in_changes_between_members_as_percent_of_their_mean_size": 30.0}}}, {"quantity": "the path's highest free energy above the separate reactants at 25 °C, in kJ/mol", "methods_and_checks": ["Each cluster is a free molecule, whose name gives the bond that breaks after a dash, or as atoms 1 and 2 of its SMILES, and one step's rate isn't a film's etch rate. The functionals' values are def2-TZVPD single points by PySCF 2.15.1, in SMD water unless another continuum is named, on B3LYP-D4's structures, which a learned potential proposed, and with B3LYP-D4's vibrations. Any CCSD(T) is Psi4 1.11's DLPNO, with MP2's correction to the basis limit and ωB97M-V's solvation. The separate reactants are the cluster alone, and the etchant with its waters, each at 1 mol/L but for water, which is pure. Every method's barrier is along the path whose top is the lowest found by ωB97M-V, though it may start from a minimum beside that path, and every method's highest free energy is on that same path, which needn't be the lowest by the other methods. These calculations missed their check against measurements. ωB97M-V's barriers are 13 kJ/mol (17%) off on average for molecules in water, and order 49 of 53 clearly different pairs rightly, but its differences are about as far off as the measured ones are large. Against films' etch rates it's 27 kJ/mol (30%) off for Si, Ge and their compounds, and 44 (54%) too low for metals' oxides. It orders only 24 of 35 clear pairs of films rightly, and wrongly makes nitride faster than silica in dilute HF, and Ge slower than Si in H₂O₂.", "In our oxidations by peroxides, ωB97M-V is on average 14 kJ/mol (about 12% of the barrier) above CCSD(T) at 100 highest saddles whose O–O is over 1.7 Å, by up to 49, but on average level with it at 292 shorter ones. So a barrier with a long O–O is probably too high, and its choice between two mechanisms with unlike O–O lengths is unreliable.", "The products' complex is the lowest oxidised form that was found, which may lie further steps beyond the last saddle.", "The etchant's parts start together, and the cost of bringing them together from a dilute bath is left out."], "members": [{"member": "Si(OH)₃–H", "ωB97M-V": 111.8, "PBE0-D3(BJ)": 95.8, "r²SCAN-D4": 63.8, "LC-ωPBE-D3(BJ)": 126.4, "CCSD(T)": 107.3, "ωB97M-V in C-PCM": 105.4}, {"member": "Si(GeH₃)₃–H", "ωB97M-V": 138.5, "PBE0-D3(BJ)": 115.4, "r²SCAN-D4": 83.6, "LC-ωPBE-D3(BJ)": 158.0, "ωB97M-V in C-PCM": 140.1}], "agreement": {"margin": 4.0, "all methods": {"on_each_member's_sign": {"agree": 2, "disagree": 0}, "on_each_pair's_order": {"agree": 1, "disagree": 0}}, "PBE0-D3(BJ) against ωB97M-V": {"on_each_member's_sign": {"agree": 2, "disagree": 0}, "on_each_pair's_order": {"agree": 1, "disagree": 0}, "mean_difference": -19.5, "mean_absolute_difference_as_percent_of_the_mean_size": 15.6, "mean_absolute_difference_in_changes_between_members_as_percent_of_their_mean_size": 26.6}, "r²SCAN-D4 against ωB97M-V": {"on_each_member's_sign": {"agree": 2, "disagree": 0}, "on_each_pair's_order": {"agree": 1, "disagree": 0}, "mean_difference": -51.5, "mean_absolute_difference_as_percent_of_the_mean_size": 41.1, "mean_absolute_difference_in_changes_between_members_as_percent_of_their_mean_size": 25.8}, "LC-ωPBE-D3(BJ) against ωB97M-V": {"on_each_member's_sign": {"agree": 2, "disagree": 0}, "on_each_pair's_order": {"agree": 1, "disagree": 0}, "mean_difference": 17.1, "mean_absolute_difference_as_percent_of_the_mean_size": 13.6, "mean_absolute_difference_in_changes_between_members_as_percent_of_their_mean_size": 18.4}, "ωB97M-V in C-PCM against ωB97M-V": {"on_each_member's_sign": {"agree": 2, "disagree": 0}, "on_each_pair's_order": {"agree": 1, "disagree": 0}, "mean_difference": -2.4, "mean_absolute_difference_as_percent_of_the_mean_size": 3.2, "mean_absolute_difference_in_changes_between_members_as_percent_of_their_mean_size": 30.0}}}]}